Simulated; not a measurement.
{"formula": "Mg2Rh3Sb2", "space_group": "R3m", "property": "orbital make-up of the electronic states", "method": {"name": "r²SCAN, with Löwdin's projections of the states", "program": "our DFT code", "known_error": "In our tests on 61 crystals, our DFT code and VASP agreed within 0.05 eV on a centre and 1 point on a share nine times in ten, but another choice of orbitals often changes a share by 10 to 60% of itself, and typically moves a centre by 0.1 eV, or by 0.3 for an early metal's d and 0.7 for a metal's p."}, "notes": ["Our DFT code projects the states on free atoms' orbitals, made orthogonal by Löwdin's method, and our own script averages over energy, so counts and shares are approximate.", "A shell's centre is the mean energy of the middle 80% of its filled states, over all its element's atoms, and its marks are the means around their 10% and 90% points. Its count includes its share of the bonds, so a formally empty shell has one too.", "Energies are from the Fermi level, and states are counted down to −12 eV, or −17 for Sb 5s and Sb 5p. A shell may have gaps between its marks, so its centre is a mean and needn't be a level. Weight in a distant band can pull a mark far out, and the centre too.", "Densities of states are of both spins, and are converged to about 5%, except beside narrow peaks and in dips. Those at the Fermi level are averaged over about 0.1 eV, so beside a steep edge they take in its tail.", "The rest of the states lies in shells that aren't named, such as most elements' outer s, or in no orbital, as between the atoms. Most metals' empty p shells aren't projected on, so their neighbours' counts and shares take in part of that weight.", "These states are calculated without spin–orbit coupling, which would split Sb 5p."], "values": {"filled_shells": {"Rh 4d": {"electrons_per_atom": 8.7, "centre_eV": -2.82, "lower_mark_eV": -5.0, "upper_mark_eV": -1.3}, "Sb 5s": {"electrons_per_atom": 1.6, "centre_eV": -10.65, "lower_mark_eV": -11.6, "upper_mark_eV": -6.1}, "Sb 5p": {"electrons_per_atom": 3.7, "centre_eV": -4.41, "lower_mark_eV": -6.4, "upper_mark_eV": -1.2}}, "states_at_the_fermi_level_per_eV_per_atom": 0.19, "mean_states_per_eV_per_atom_in_ranges_from_the_fermi_level": {"−1.5 to 0 eV": 0.48, "−0.3 to 0 eV": 0.22, "0 to 0.3 eV": 0.17, "0 to 1.5 eV": 0.42}, "shares_at_the_fermi_level_percent": {"Rh 4d": 49, "Sb 5p": 31, "Sb 5s": 5, "the rest": 15}, "states_at_the_fermi_level_per_eV_per_atom_of_its_element": {"Rh 4d": 0.21, "Sb 5s": 0.029, "Sb 5p": 0.2}}, "structure": {"cell": {"a": 4.418, "c": 21.515}, "sites": [["Mg", "3a", 0, 0, 0], ["Mg", "3a", 0, 0, 0.4872], ["Rh", "3a", 0, 0, 0.1246], ["Rh", "3a", 0, 0, 0.6145], ["Rh", "3a", 0, 0, 0.8711], ["Sb", "3a", 0, 0, 0.2481], ["Sb", "3a", 0, 0, 0.7419]], "relaxed_in": "r²SCAN", "starting_structure": "a guess, made by putting other elements into another crystal's structure, and relaxing or resizing it with learned potentials"}, "ground_state": {"method": "r²SCAN", "program": "our DFT code", "energy_above_hull_meV_per_atom": 0, "magnetic_order": "none"}, "notes_on_the_results": {"notes": ["Within 1.5 eV of the Fermi level the density of states, per eV and atom and averaged over about 0.1 eV, is highest (0.77) at −1.30 eV. Within 1.5 eV of the Fermi level it is lowest (0.17) at +0.15 eV."]}, "run_times": {"this_property": ["Our DFT code, r²SCAN single point with density of states (7 atoms, 10×10×10 k-mesh, 17×17×17 k-mesh for the density of states): 35 s on 16 vCPUs (AMD EPYC)."]}}